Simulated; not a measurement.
{"material": "Fm-3m LiBr(100) on Pnma GeS(001)", "family": "junctions of semiconductors and insulators", "design": {"substrate": "GeS", "film": "LiBr", "fit": 1}, "method": "One abrupt interface between two stoichiometric slabs in vacuum, at 0 K, with the film strained to the substrate. Indices are on the axes of each space group's standard setting. Each crystal was relaxed beforehand in r²SCAN+rVV10 in VASP. The learned potential PET-MAD ranked its faces and endings, and with D3 chose the arrangement, and but for magnetic metals and some other magnets set the film's thinning and inner displacements and each slab's far face, which DFT holds as they are. r²SCAN+rVV10 in our DFT code (PAW, 480 eV, dipole correction) relaxed up to 6 Å on each side of the interface, and the same atoms of each slab alone, for up to three pairs of endings. The values are those of the pair with the highest work of separation less the cost of its two cuts, which is the potential's less what the bare slabs gain in DFT. Band edges are those of the unstrained bulk crystals in HSE06, plus any spin–orbit shift from r²SCAN in VASP, lined up by the atoms' potentials in each slab's middle, and followed to the interface along any field there.", "check_against_measurements": {"summary": "The valence offsets were compared with published measurements on 103 pairs, whatever face was measured, and the conduction offsets on 40, many of them derived from measured gaps. They were 0.91 and 0.93 eV off (root mean square). Half of the valence offsets were within 0.38 eV, but 19 missed by over 1 eV, and the worst by 3.9 eV. Sorted afterwards, those with a face that is said to be made neutral by a partly filled plane, or with a warning of a field, did no better than predicting no change, and those with a gap of over 6 eV were about 1.2 eV off. The work and the dipole are unchecked. About a fifth of the library was added after this comparison: most of its magnets, ordered alloys and semimetals, every crystal of over 24 atoms, and those with Pr, Nd or a noble gas.", "properties": {"valence offset": {"bar": "missed, with a mean error in a change of 0.92 eV, against a bar of 0.35 and 1.76 for predicting no change", "least_change_taken_as_resolved": "0.95 eV"}, "conduction offset": {"bar": "missed, with a mean error in a change of 0.70 eV, against a bar of 0.35 and 1.42 for predicting no change", "least_change_taken_as_resolved": "0.95 eV"}}}, "known_limit": "Our DFT code often warns that a k-mesh, which is shifted off Γ, lacks the crystal's symmetry. For 107 bulk crystals with that warning, the HSE06 gaps were within 0.1 eV of VASP's. Its effect on the slabs is untested.", "warnings": ["Nothing tests how far the two crystals would react in time, or whether this interface could be grown. Other faces, endings or oxygen contents can give very different values."], "substrate": {"formula": "GeS", "space_group": "Pnma", "lattice_lengths_A": [10.519, 3.602, 4.409], "face": "(001)", "cells_in_the_ending": 1, "outer_planes_before_relaxing": "Ge, S₂ at 1.6 Å, Ge at 2.2 Å", "on_the_relaxed_bare_face": "each element's outermost atom lies at a depth of 0.0 Å for Ge and 1.2 Å for S", "hse06_gap_eV": 1.69, "r2scan_rvv10_gap_without_spin_orbit_coupling_eV": 1.3, "spin_orbit_coupling_included": true, "bare_ionisation_energy_eV": 5.11, "bare_electron_affinity_eV": 3.42}, "film": {"formula": "LiBr", "space_group": "Fm-3m", "lattice_lengths_A": [5.442, 5.442, 5.442], "face": "(100)", "cells_in_the_ending": 1, "outer_planes_before_relaxing": "LiBr, LiBr at 2.7 Å", "on_the_relaxed_bare_face": "each element's outermost atom lies at a depth of 0.0 Å for Br and 0.3 Å for Li", "note": "The lattice lengths are the unstrained crystal's, and the bare levels the strained film's.", "hse06_gap_eV": 6.13, "r2scan_rvv10_gap_without_spin_orbit_coupling_eV": 5.91, "spin_orbit_coupling_included": true, "bare_ionisation_energy_eV": 7.15, "bare_electron_affinity_eV": 1.02}, "fit": "8 cells of LiBr(100) on 3 of GeS(001), with [010] along [100], in 113.7 Å² and 232 atoms; the film is strained by −0.7% and −3.4% in the plane and +1.7% along its normal", "values": {"valence_offset_eV": -2.01, "conduction_offset_eV": 2.43, "work_of_separation_J_per_m2": 0.15, "shortest_distance_across_A": 2.98, "interface_dipole_eV": 0.03, "alignment": "straddling (type I), with the lower conduction edge in GeS and the higher valence edge in GeS"}, "standard_errors": {}, "definitions": {"valence_offset_eV": "The film's valence edge less the substrate's.", "conduction_offset_eV": "The film's conduction edge less the substrate's.", "work_of_separation_J_per_m2": "The energy to part the interface into two relaxed slabs, with the film still strained.", "shortest_distance_across_A": "The shortest distance between an atom of the substrate and one of the film.", "interface_dipole_eV": "How far joining raises the film's levels against the substrate's, from where a common vacuum level puts them."}, "search": ["the learned potential PET-MAD, with D3's dispersion, relaxed 32 placings, and has a work of separation of 0.19 J/m² for this one", "GeS ends, before relaxing and in one cell of its face, in Ge, S₂ at 1.6 Å, Ge at 2.2 Å", "LiBr ends, before relaxing and in one cell of its face, in LiBr, LiBr at 2.7 Å"], "other_endings": [], "bonding": "shortest distance across 2.98 Å (Li–Ge, the film's atom first); contacts within 1.17 times their covalent radii and 0.7 Å of both atoms' shortest: none", "structure": {"cell_A": [[0.0, 10.519, 0.0], [-10.806, 0.0, 0.0], [0.0, 0.0, 56.0]], "symbols": "Ge S S Ge Ge S S Ge Ge S S Ge Ge S S Ge Ge S S Ge Ge S S Ge Ge S S Ge Ge S S Ge Ge S S Ge Ge S S Ge Ge S S Ge Ge S S Ge Ge S S Ge Ge S S Ge Ge S S Ge Ge S S Ge Ge S S Ge Ge S S Ge Ge S S Ge Ge S S Ge Ge S S Ge Ge S S Ge Ge S S Ge Ge S S Ge Ge S S Ge Ge S S Ge Ge S S Ge Ge S S Ge Ge S S Ge Ge S S Ge Li Br Li Br Li Br Li Br Li Br Li Br Li Br Li Br Li Br Li Br Li Br Li Br Li Br Li Br Li Br Li Br Li Br Li Br Li Br Li Br Li Br Li Br Li Br Li Br Li Br Li Br Li Br Li Br Li Br Li Br Li Br Li Br Li Br Li Br Li Br Li Br Li Br Li Br Li Br Li Br Li Br Li Br Li Br Li Br Li Br Li Br Li Br Li Br Li Br Li Br Li Br Li Br Li Br Li Br Li Br Li Br", "substrate_atoms": 120, "positions_from_the_learned_potential_A": [[-4.5, 0.47, 7.08], [-6.3, 1.48, 8.35], [-4.5, 8.92, 8.37], [-6.31, 3.92, 8.84], [-6.3, 9.25, 9.96], [-4.5, 3.63, 10.42], [-6.3, 6.89, 10.55], [-4.5, 1.26, 11.15], [-4.5, 6.58, 12.14], [-6.3, 1.61, 12.74], [-4.5, 8.92, 12.85], [-6.3, 3.96, 13.39], [-6.3, 9.22, 14.44], [-4.5, 3.66, 14.99], [-6.3, 6.85, 15.05], [-4.5, 1.3, 15.6], [-4.5, 6.56, 16.65], [-6.3, 1.59, 17.19], [-4.5, 8.92, 17.26], [-6.3, 3.96, 17.8], [-6.3, 9.22, 18.85], [-4.5, 3.66, 19.4], [-6.3, 6.85, 19.46], [-4.5, 1.3, 20.01], [-4.5, 6.56, 21.06], [-6.3, 1.59, 21.6], [-4.5, 8.92, 21.66], [-6.3, 3.96, 22.21], [-6.3, 9.22, 23.26], [-4.5, 3.66, 23.81], [-6.3, 6.87, 23.92], [-4.48, 1.3, 24.52], [-4.49, 6.54, 25.5], [-6.3, 1.57, 26.1], [-4.46, 8.91, 26.2], [-6.31, 3.93, 26.65], [-6.31, 9.15, 27.77], [-4.51, 3.66, 28.25], [-6.31, 6.74, 27.94], [-4.64, 5.79, 29.45], [-0.89, 0.47, 7.08], [-2.69, 1.48, 8.35], [-0.9, 8.92, 8.37], [-2.7, 3.92, 8.84], [-2.7, 9.25, 9.96], [-0.9, 3.63, 10.42], [-2.7, 6.89, 10.55], [-0.89, 1.26, 11.15], [-0.9, 6.58, 12.14], [-2.69, 1.61, 12.74], [-0.9, 8.92, 12.85], [-2.7, 3.96, 13.39], [-2.7, 9.22, 14.44], [-0.9, 3.66, 14.99], [-2.7, 6.85, 15.05], [-0.9, 1.3, 15.6], [-0.9, 6.56, 16.65], [-2.7, 1.59, 17.19], [-0.9, 8.92, 17.26], [-2.7, 3.96, 17.8], [-2.7, 9.22, 18.85], [-0.9, 3.66, 19.4], [-2.7, 6.85, 19.46], [-0.9, 1.3, 20.01], [-0.9, 6.56, 21.06], [-2.7, 1.59, 21.6], [-0.9, 8.92, 21.66], [-2.7, 3.96, 22.21], [-2.7, 9.22, 23.26], [-0.9, 3.66, 23.8], [-2.68, 6.88, 23.89], [-0.9, 1.32, 24.54], [-0.9, 6.54, 25.5], [-2.7, 1.64, 26.12], [-0.9, 8.89, 26.27], [-2.69, 4.02, 26.71], [-2.71, 9.16, 27.85], [-0.9, 3.68, 28.31], [-2.71, 6.74, 28.34], [-0.9, 5.74, 29.61], [-8.1, 0.47, 7.08], [-9.9, 1.48, 8.35], [-8.1, 8.92, 8.37], [-9.91, 3.92, 8.84], [-9.9, 9.25, 9.96], [-8.11, 3.63, 10.42], [-9.9, 6.89, 10.55], [-8.1, 1.26, 11.15], [-8.1, 6.58, 12.14], [-9.9, 1.61, 12.74], [-8.1, 8.92, 12.85], [-9.91, 3.96, 13.39], [-9.91, 9.22, 14.44], [-8.1, 3.66, 14.99], [-9.91, 6.85, 15.05], [-8.1, 1.3, 15.6], [-8.1, 6.56, 16.65], [-9.91, 1.59, 17.19], [-8.1, 8.92, 17.26], [-9.91, 3.96, 17.8], [-9.91, 9.22, 18.85], [-8.1, 3.66, 19.4], [-9.91, 6.85, 19.46], [-8.1, 1.3, 20.01], [-8.1, 6.56, 21.06], [-9.91, 1.59, 21.6], [-8.1, 8.92, 21.66], [-9.91, 3.96, 22.21], [-9.91, 9.22, 23.26], [-8.11, 3.66, 23.81], [-9.92, 6.88, 23.89], [-8.12, 1.3, 24.52], [-8.12, 6.54, 25.5], [-9.91, 1.64, 26.12], [-8.15, 8.91, 26.2], [-9.92, 4.02, 26.7], [-9.9, 9.16, 27.85], [-8.11, 3.66, 28.25], [-9.9, 6.74, 28.35], [-7.96, 5.78, 29.44], [-0.9, 0.57, 48.66], [-0.9, 8.46, 48.92], [-0.89, 8.46, 46.18], [-0.9, 0.56, 46.09], [-3.6, 8.46, 43.37], [-0.9, 8.46, 43.37], [-0.9, 8.46, 40.61], [-3.6, 8.46, 40.61], [-3.6, 8.46, 37.84], [-0.9, 8.46, 37.84], [-0.9, 8.46, 35.13], [-3.61, 8.48, 35.09], [-3.59, 8.47, 32.51], [-0.9, 8.48, 32.13], [-0.9, 5.83, 48.66], [-0.9, 3.2, 48.92], [-0.89, 3.2, 46.18], [-0.9, 5.82, 46.09], [-3.6, 3.2, 43.37], [-0.9, 3.2, 43.37], [-0.9, 3.2, 40.61], [-3.6, 3.2, 40.61], [-3.6, 3.2, 37.84], [-0.9, 3.2, 37.84], [-0.9, 3.19, 35.06], [-3.61, 3.17, 35.11], [-3.6, 3.16, 32.52], [-0.9, 3.17, 32.28], [-9.01, 8.46, 48.66], [-9.01, 5.83, 48.92], [-8.99, 5.83, 46.18], [-9.0, 8.45, 46.09], [-0.9, 5.83, 43.37], [-9.01, 5.83, 43.37], [-9.01, 5.83, 40.61], [-0.9, 5.83, 40.61], [-0.9, 5.83, 37.84], [-9.01, 5.83, 37.84], [-9.03, 5.82, 35.17], [-0.9, 5.84, 35.18], [-0.9, 5.83, 32.61], [-9.1, 5.82, 32.52], [-6.31, 0.57, 48.66], [-6.31, 8.46, 48.92], [-6.29, 8.46, 46.18], [-6.3, 0.56, 46.09], [-9.01, 8.46, 43.37], [-6.31, 8.46, 43.37], [-6.31, 8.46, 40.61], [-9.01, 8.46, 40.61], [-9.01, 8.46, 37.84], [-6.31, 8.46, 37.84], [-6.3, 8.46, 35.15], [-9.0, 8.48, 35.09], [-9.02, 8.47, 32.51], [-6.3, 8.38, 32.06], [-9.01, 3.2, 48.66], [-9.01, 0.57, 48.92], [-8.99, 0.57, 46.18], [-9.0, 3.19, 46.09], [-0.9, 0.57, 43.37], [-9.01, 0.57, 43.37], [-9.01, 0.57, 40.61], [-0.9, 0.57, 40.61], [-0.9, 0.57, 37.84], [-9.01, 0.57, 37.84], [-9.0, 0.57, 35.05], [-0.9, 0.55, 35.06], [-0.9, 0.57, 32.47], [-8.98, 0.56, 32.18], [-6.31, 5.83, 48.66], [-6.31, 3.2, 48.92], [-6.29, 3.2, 46.18], [-6.3, 5.82, 46.09], [-9.01, 3.2, 43.37], [-6.31, 3.2, 43.37], [-6.31, 3.2, 40.61], [-9.01, 3.2, 40.61], [-9.01, 3.2, 37.84], [-6.31, 3.2, 37.84], [-6.3, 3.2, 35.08], [-8.99, 3.17, 35.11], [-9.01, 3.15, 32.52], [-6.3, 3.26, 32.17], [-3.6, 8.46, 48.66], [-3.6, 5.83, 48.92], [-3.59, 5.83, 46.18], [-3.6, 8.45, 46.09], [-6.31, 5.83, 43.37], [-3.6, 5.83, 43.37], [-3.6, 5.83, 40.61], [-6.31, 5.83, 40.61], [-6.31, 5.83, 37.84], [-3.6, 5.83, 37.84], [-3.59, 5.82, 35.17], [-6.3, 5.84, 35.13], [-6.32, 5.83, 32.59], [-3.51, 5.82, 32.52], [-3.6, 3.2, 48.66], [-3.6, 0.57, 48.92], [-3.59, 0.57, 46.18], [-3.6, 3.19, 46.09], [-6.31, 0.57, 43.37], [-3.6, 0.57, 43.37], [-3.6, 0.57, 40.61], [-6.31, 0.57, 40.61], [-6.31, 0.57, 37.84], [-3.6, 0.57, 37.84], [-3.6, 0.57, 35.05], [-6.3, 0.56, 35.03], [-6.31, 0.56, 32.43], [-3.63, 0.56, 32.18]], "relaxed_positions_A": [[-4.5, 0.47, 7.08], [-6.3, 1.48, 8.35], [-4.5, 8.92, 8.37], [-6.31, 3.92, 8.84], [-6.3, 9.25, 9.96], [-4.5, 3.63, 10.42], [-6.3, 6.89, 10.55], [-4.5, 1.26, 11.15], [-4.5, 6.58, 12.14], [-6.3, 1.61, 12.74], [-4.5, 8.92, 12.85], [-6.3, 3.96, 13.39], [-6.3, 9.22, 14.44], [-4.5, 3.66, 14.99], [-6.3, 6.85, 15.05], [-4.5, 1.3, 15.6], [-4.5, 6.56, 16.65], [-6.3, 1.59, 17.19], [-4.5, 8.92, 17.26], [-6.3, 3.96, 17.8], [-6.3, 9.22, 18.85], [-4.5, 3.66, 19.4], [-6.3, 6.85, 19.46], [-4.5, 1.3, 20.01], [-4.5, 6.56, 21.06], [-6.3, 1.59, 21.6], [-4.5, 8.92, 21.66], [-6.3, 3.96, 22.21], [-6.3, 9.22, 23.26], [-4.5, 3.66, 23.81], [-6.3, 6.86, 23.9], [-4.49, 1.31, 24.51], [-4.49, 6.52, 25.46], [-6.3, 1.59, 26.11], [-4.47, 8.94, 26.11], [-6.3, 3.94, 26.63], [-6.3, 9.17, 27.67], [-4.5, 3.68, 28.26], [-6.3, 6.73, 27.81], [-4.66, 5.83, 29.33], [-0.89, 0.47, 7.08], [-2.69, 1.48, 8.35], [-0.9, 8.92, 8.37], [-2.7, 3.92, 8.84], [-2.7, 9.25, 9.96], [-0.9, 3.63, 10.42], [-2.7, 6.89, 10.55], [-0.89, 1.26, 11.15], [-0.9, 6.58, 12.14], [-2.69, 1.61, 12.74], [-0.9, 8.92, 12.85], [-2.7, 3.96, 13.39], [-2.7, 9.22, 14.44], [-0.9, 3.66, 14.99], [-2.7, 6.85, 15.05], [-0.9, 1.3, 15.6], [-0.9, 6.56, 16.65], [-2.7, 1.59, 17.19], [-0.9, 8.92, 17.26], [-2.7, 3.96, 17.8], [-2.7, 9.22, 18.85], [-0.9, 3.66, 19.4], [-2.7, 6.85, 19.46], [-0.9, 1.3, 20.01], [-0.9, 6.56, 21.06], [-2.7, 1.59, 21.6], [-0.9, 8.92, 21.66], [-2.7, 3.96, 22.21], [-2.7, 9.22, 23.26], [-0.9, 3.67, 23.81], [-2.69, 6.87, 23.87], [-0.9, 1.33, 24.51], [-0.9, 6.52, 25.46], [-2.7, 1.64, 26.11], [-0.9, 8.92, 26.16], [-2.7, 4.02, 26.65], [-2.7, 9.19, 27.74], [-0.9, 3.69, 28.28], [-2.71, 6.73, 28.2], [-0.9, 5.76, 29.48], [-8.1, 0.47, 7.08], [-9.9, 1.48, 8.35], [-8.1, 8.92, 8.37], [-9.91, 3.92, 8.84], [-9.9, 9.25, 9.96], [-8.11, 3.63, 10.42], [-9.9, 6.89, 10.55], [-8.1, 1.26, 11.15], [-8.1, 6.58, 12.14], [-9.9, 1.61, 12.74], [-8.1, 8.92, 12.85], [-9.91, 3.96, 13.39], [-9.91, 9.22, 14.44], [-8.1, 3.66, 14.99], [-9.91, 6.85, 15.05], [-8.1, 1.3, 15.6], [-8.1, 6.56, 16.65], [-9.91, 1.59, 17.19], [-8.1, 8.92, 17.26], [-9.91, 3.96, 17.8], [-9.91, 9.22, 18.85], [-8.1, 3.66, 19.4], [-9.91, 6.85, 19.46], [-8.1, 1.3, 20.01], [-8.1, 6.56, 21.06], [-9.91, 1.59, 21.6], [-8.1, 8.92, 21.66], [-9.91, 3.96, 22.21], [-9.91, 9.22, 23.26], [-8.1, 3.66, 23.81], [-9.92, 6.87, 23.87], [-8.12, 1.31, 24.51], [-8.12, 6.52, 25.46], [-9.91, 1.64, 26.11], [-8.14, 8.94, 26.11], [-9.91, 4.02, 26.65], [-9.9, 9.19, 27.74], [-8.11, 3.68, 28.26], [-9.9, 6.73, 28.2], [-7.95, 5.83, 29.33], [-0.9, 0.55, 48.7], [-0.9, 8.44, 48.96], [-0.89, 8.43, 46.22], [-0.9, 0.54, 46.13], [-3.6, 8.44, 43.41], [-0.9, 8.44, 43.41], [-0.9, 8.44, 40.65], [-3.6, 8.44, 40.65], [-3.6, 8.44, 37.88], [-0.9, 8.44, 37.88], [-0.9, 8.43, 35.03], [-3.61, 8.46, 35.13], [-3.59, 8.45, 32.51], [-0.9, 8.46, 32.21], [-0.9, 5.81, 48.7], [-0.9, 3.18, 48.96], [-0.89, 3.17, 46.22], [-0.9, 5.8, 46.13], [-3.6, 3.18, 43.41], [-0.9, 3.18, 43.41], [-0.9, 3.18, 40.65], [-3.6, 3.18, 40.65], [-3.6, 3.18, 37.88], [-0.9, 3.18, 37.88], [-0.9, 3.18, 35.02], [-3.61, 3.15, 35.14], [-3.6, 3.15, 32.5], [-0.9, 3.15, 32.3], [-9.01, 8.44, 48.7], [-9.01, 5.81, 48.96], [-8.99, 5.8, 46.22], [-9.0, 8.43, 46.13], [-0.9, 5.81, 43.41], [-9.01, 5.81, 43.41], [-9.01, 5.81, 40.65], [-0.9, 5.81, 40.65], [-0.9, 5.81, 37.88], [-9.01, 5.81, 37.88], [-9.02, 5.8, 35.14], [-0.9, 5.81, 35.17], [-0.9, 5.8, 32.46], [-9.08, 5.8, 32.5], [-6.3, 0.55, 48.7], [-6.3, 8.44, 48.96], [-6.29, 8.43, 46.22], [-6.3, 0.54, 46.13], [-9.01, 8.44, 43.41], [-6.3, 8.44, 43.41], [-6.3, 8.44, 40.65], [-9.01, 8.44, 40.65], [-9.01, 8.44, 37.88], [-6.3, 8.44, 37.88], [-6.3, 8.44, 35.03], [-9.0, 8.46, 35.13], [-9.02, 8.45, 32.51], [-6.3, 8.4, 32.17], [-9.01, 3.18, 48.7], [-9.01, 0.55, 48.96], [-8.99, 0.54, 46.22], [-9.0, 3.17, 46.13], [-0.9, 0.55, 43.41], [-9.01, 0.55, 43.41], [-9.01, 0.55, 40.65], [-0.9, 0.55, 40.65], [-0.9, 0.55, 37.88], [-9.01, 0.55, 37.88], [-9.0, 0.55, 35.01], [-0.9, 0.54, 35.1], [-0.9, 0.55, 32.45], [-8.98, 0.54, 32.23], [-6.3, 5.81, 48.7], [-6.3, 3.18, 48.96], [-6.29, 3.17, 46.22], [-6.3, 5.8, 46.13], [-9.01, 3.18, 43.41], [-6.3, 3.18, 43.41], [-6.3, 3.18, 40.65], [-9.01, 3.18, 40.65], [-9.01, 3.18, 37.88], [-6.3, 3.18, 37.88], [-6.3, 3.18, 35.0], [-9.0, 3.15, 35.14], [-9.01, 3.15, 32.5], [-6.3, 3.22, 32.23], [-3.6, 8.44, 48.7], [-3.6, 5.81, 48.96], [-3.59, 5.8, 46.22], [-3.6, 8.43, 46.13], [-6.3, 5.81, 43.41], [-3.6, 5.81, 43.41], [-3.6, 5.81, 40.65], [-6.3, 5.81, 40.65], [-6.3, 5.81, 37.88], [-3.6, 5.81, 37.88], [-3.59, 5.8, 35.14], [-6.3, 5.81, 35.13], [-6.3, 5.81, 32.48], [-3.53, 5.8, 32.5], [-3.6, 3.18, 48.7], [-3.6, 0.55, 48.96], [-3.59, 0.54, 46.22], [-3.6, 3.17, 46.13], [-6.3, 0.55, 43.41], [-3.6, 0.55, 43.41], [-3.6, 0.55, 40.65], [-6.3, 0.55, 40.65], [-6.3, 0.55, 37.88], [-3.6, 0.55, 37.88], [-3.6, 0.55, 35.01], [-6.3, 0.54, 35.08], [-6.3, 0.55, 32.42], [-3.63, 0.54, 32.23]], "largest_force_eV_per_A": 0.043}, "run_times": ["structure search with the learned potential PET-MAD and D3 (232 atoms): 620 s on 16 vCPUs (AMD EPYC).", "r²SCAN+rVV10 potentials and edges of a bulk crystal in our DFT code, 2 runs (2 to 8 atoms): 5 to 6 s each on 16 vCPUs (AMD EPYC, Intel Xeon).", "HSE06 band edges of a bulk crystal in our DFT code, 2 runs (2 to 8 atoms): 5 to 6 s each on 16 vCPUs (AMD EPYC).", "r²SCAN+rVV10 relaxation of a slab in our DFT code, 3 runs (112 to 232 atoms): 53 to 749 s each on 16 vCPUs (Intel Xeon).", "r²SCAN+rVV10 single point of a slab in our DFT code, 3 runs (112 to 232 atoms): 56 to 412 s each on 16 vCPUs (Intel Xeon)."]}